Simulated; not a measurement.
{"property": "segregation of a dopant, solute or vacancy to a planar fault", "host": "ZnTe", "host_structure": "zinc-blende", "fault": "intrinsic stacking fault on (1 1 1)", "guest": "interstitial Na, at a charge of +1", "series": ["Interstitials at the intrinsic stacking fault on (1 1 1) in zinc-blende ZnTe"], "definition": "A segregation energy is that of the cell with the guest at a site, less that with it at the reference, 12.8 Å from the fault's middle. A negative one means that the fault binds the guest. The cell has a uniform background of opposite charge, and no free carriers. The record is for this charge alone, which needn't be the stable one. The fault is polar: in r²SCAN an electron's potential energy steps by −0.018 eV across it, as the height rises towards the cation face. So a positive guest lies 0.018 eV higher anywhere above the fault, until free carriers screen the step. Its energies are shifted to count from the crystal on the other side, with the repeated cell's own field taken out. Every method takes r²SCAN's step, so they agree more than they otherwise would.", "method": "r²SCAN, with plane waves and PAW, in a fixed periodic cell of 192 sites, in which the faults lie 28 Å apart and the guest 15.0 Å from its images. The learned potential PET-MAD, which knows no charge, relaxed 24 starts, in the empty spheres and bonds near the fault and far from it. r²SCAN relaxed every atom from 19 starts, among them the potential's lowest forms, shaken and without symmetry. The plane waves faded out smoothly about a cutoff of 360 eV, with Gaussian smearing of 0.01 eV, and energies are taken to zero width. The k-mesh was 2×2×1, shifted off Γ. The DFT code's search for lower electronic states ran on each final structure, and included magnetic ones. HSE06 and PBEsol repeated the main sites as single points on r²SCAN's structures, at 300 and 300 eV. The structures were scaled by 0.992 for PBEsol, which brings the pure host to that functional's own volume. There is no spin–orbit coupling, and no vibration or temperature. Neighbours are listed out to 3.23 Å, or to 1.22 times the nearest one's distance if that is more.", "known_errors": "No segregation energy has been checked against a measurement. Wider or longer cells moved ten guests' energies by 0.003 eV (3%) on average, and at most by 0.019. A search with about three times the starts, and harder shakes, changed one of 32 cases drawn at random by over 0.01 eV: an interstitial H, by 0.08. None of those guests had a lone pair.", "segregation_energy_on_the_lowest_site_found_in_the_fault's_own_layers_eV": {"r2SCAN": -0.191, "HSE06": -0.193, "PBEsol": -0.193}, "agreement": "The methods agree on the sign. They span 0.002, or 1% of their mean size.", "sites": [{"height_ang": 1.57, "segregation_energy_eV": {"r2SCAN": -0.188}, "r2SCAN": {"neighbours_ang": "3 Zn at 2.902, 3 Te at 2.998, 3 Te at 3.206, 3 Zn at 3.508", "bader_charge_e": 0.83, "gap_on_a_mesh_that_misses_the_band_edges_eV": 2.38}}, {"height_ang": -1.97, "segregation_energy_eV": {"r2SCAN": -0.191, "HSE06": -0.193, "PBEsol": -0.193}, "r2SCAN": {"neighbours_ang": "3 Zn at 2.904, 3 Te at 2.994, 3 Te at 3.209, 3 Zn at 3.507", "bader_charge_e": 0.83, "gap_on_a_mesh_that_misses_the_band_edges_eV": 2.38}}, {"height_ang": 4.87, "segregation_energy_eV": {"r2SCAN": 0.006}, "r2SCAN": {"neighbours_ang": "4 Zn at 2.831, 6 Te at 3.083", "bader_charge_e": 0.82, "gap_on_a_mesh_that_misses_the_band_edges_eV": 2.35}}, {"height_ang": -4.87, "segregation_energy_eV": {"r2SCAN": 0.369}, "r2SCAN": {"neighbours_ang": "4 Te at 2.793, 3 Zn at 3.132, 3 Zn at 3.136", "bader_charge_e": 0.8, "gap_on_a_mesh_that_misses_the_band_edges_eV": 2.36}}, {"height_ang": -5.75, "segregation_energy_eV": {"r2SCAN": -0.006}, "r2SCAN": {"neighbours_ang": "4 Zn at 2.832, 3 Te at 3.080, 3 Te at 3.086", "bader_charge_e": 0.82, "gap_on_a_mesh_that_misses_the_band_edges_eV": 2.35}}, {"height_ang": -11.93, "segregation_energy_eV": {"r2SCAN": 0.376}, "r2SCAN": {"neighbours_ang": "4 Te at 2.793, 5 Zn at 3.132, 1 Zn at 3.135", "bader_charge_e": 0.8, "gap_on_a_mesh_that_misses_the_band_edges_eV": 2.33}}, {"height_ang": -12.81, "role": "the reference", "stands_at_eV": 0.0, "r2SCAN": {"neighbours_ang": "4 Zn at 2.830, 6 Te at 3.083", "bader_charge_e": 0.82, "gap_on_a_mesh_that_misses_the_band_edges_eV": 2.32}}], "clean_fault_r2SCAN": {"energy_mJ_per_m2": 22.3, "expansion_along_the_normal_ang": 0.034, "volume_for_each_site_ang3": 28.61}, "perfect_crystal_r2SCAN": {"space_group": "F-43m (216)", "unstrained_cell_to_which_the_indices_refer": {"a_ang": 6.114, "b_ang": 6.114, "c_ang": 6.114, "alpha": 90.0, "beta": 90.0, "gamma": 90.0}, "bulk_modulus_at_fixed_shape_and_sites_GPa": 50, "unstrained_gap_eV": 1.8}, "structures_r2SCAN": {"about": "The atoms are those nearest the guest, in Å from it, with z along the fault's normal.", "cell_ang": [[12.97, -7.488, 0.0], [0.0, 14.977, 0.0], [0.0, 0.0, 28.275]], "at_a_height_of_-1.97_ang": ["Na 0.000 0.000 0.000", "Zn 0.000 -2.652 -1.182", "Zn 2.297 1.326 -1.182", "Zn -2.297 1.326 -1.182", "Te 0.000 -2.566 1.544", "Te 2.222 1.283 1.544", "Te -2.222 1.283 1.544", "Te 2.161 -1.248 -2.017", "Te -2.161 -1.248 -2.017", "Te 0.000 2.496 -2.017", "Zn 2.182 -1.260 2.440", "Zn -2.182 -1.260 2.440", "Zn 0.000 2.520 2.440"], "at_the_reference": ["Na 0.000 0.000 0.000", "Zn -2.309 1.334 -0.946", "Zn 0.000 -2.667 -0.947", "Zn 2.310 1.333 -0.945", "Zn 0.000 0.000 2.832", "Te -2.181 1.259 1.776", "Te 0.000 -2.518 1.776", "Te 2.180 1.259 1.777", "Te -2.177 -1.257 -1.788", "Te 0.000 2.514 -1.788", "Te 2.177 -1.257 -1.788"]}, "run_times": ["r²SCAN relaxation of the perfect crystal, in the DFT code (2 atoms): 9 s on 8 vCPUs (AMD EPYC).", "r²SCAN relaxation of a fault, with single points of it and of the perfect crystal, in the DFT code, 2 runs (16 to 28 atoms): 59 to 115 s each on 16 vCPUs (AMD EPYC).", "a search of a guest's sites and forms on the learned potential PET-MAD (192 atoms): 183 s on 16 vCPUs (AMD EPYC).", "r²SCAN runs of the wide cell without a guest, in the DFT code, 2 runs (192 atoms): 111 to 347 s each on 16 vCPUs (Intel Xeon).", "r²SCAN relaxation and single point of a guest at one site, in the DFT code, 19 runs (193 atoms): 507 to 1,457 s each on 16 vCPUs (AMD EPYC, Intel Xeon).", "HSE06 single points on r²SCAN's structures, in the DFT code (193 atoms): 1,488 s on 32 vCPUs (AMD EPYC).", "PBEsol search for the perfect crystal's volume, in the DFT code (2 atoms): 5 s on 8 vCPUs (AMD EPYC).", "PBEsol single points on r²SCAN's structures, in the DFT code, 2 runs (193 atoms): 329 to 387 s each on 16 vCPUs (Intel Xeon)."]}